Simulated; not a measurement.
{"solid": "Rh5B4", "about": "A crystal that was tested as a rival to conductors in their atomic layer deposition. It may be unstable, or no solid at these temperatures. It was relaxed from a database's structure, with no shaking. No other forms were searched, so this needn't be the lowest or the usual one.", "method": "Plane-wave PAW DFT, with no Hubbard U or spin–orbit coupling. rev-vdW-DF2 made the structures, and the other functionals are single points on those. Each energy had a search for lower electronic states, and is extrapolated to no smearing. optB88-vdW is close kin to rev-vdW-DF2, so their agreement shows little, and RPBE has no dispersion, which leaves layered and molecular crystals strained or unbound. Every functional's thermal terms come from rev-vdW-DF2's harmonic phonons (by phonopy), at a fixed volume, with no electronic, magnetic or configurational entropy. Melting, sublimation and other changes of phase are ignored.", "lab_check": "This sort of solid hasn't been checked against measurements here.", "formation_in_eV_an_atom": {"from": "solid Rh and α-boron", "static_energy": {"rev-vdW-DF2": -0.356, "r²SCAN+rVV10": -0.408, "optB88-vdW": -0.334, "RPBE": -0.377}, "agreement_on_that": "The methods agree on the sign, and range over 0.07 eV an atom, or 20% of their mean.", "enthalpy_at_298_K": {"rev-vdW-DF2": -0.37, "r²SCAN+rVV10": -0.422, "optB88-vdW": -0.348, "RPBE": -0.392}, "free_energy_at_200_°C": {"rev-vdW-DF2": -0.389, "r²SCAN+rVV10": -0.441, "optB88-vdW": -0.367, "RPBE": -0.411}, "free_energy_at_300_°C": {"rev-vdW-DF2": -0.394, "r²SCAN+rVV10": -0.446, "optB88-vdW": -0.372, "RPBE": -0.416}, "free_energy_at_400_°C": {"rev-vdW-DF2": -0.399, "r²SCAN+rVV10": -0.451, "optB88-vdW": -0.377, "RPBE": -0.421}}, "in_rev-vdW-DF2": {"space_group": "P6_3/mmc (194)", "volume_in_Å³_an_atom": 10.84, "shortest_distances_in_Å": {"B–B": 2.197, "B–Rh": 2.072, "Rh–Rh": 2.721}, "structure": {"cell": {"a_Å": 3.317, "b_Å": 3.317, "c_Å": 20.469, "alpha": 90.0, "beta": 90.0, "gamma": 120.0}, "fractional_positions": "B 0.6667 0.3333 0.0858; B 0.3333 0.6667 0.5858; B 0.6667 0.3333 0.3037; B 0.3333 0.6667 0.6963; B 0.6667 0.3333 0.1963; B 0.3333 0.6667 0.8037; B 0.3333 0.6667 0.9142; B 0.6667 0.3333 0.4142; Rh 0.0000 0.0000 0.8525; Rh 0.0000 0.0000 0.6475; Rh 0.0000 0.0000 0.3525; Rh 0.6667 0.3333 0.9528; Rh 0.6667 0.3333 0.5472; Rh 0.6667 0.3333 0.7500; Rh 0.0000 0.0000 0.1475; Rh 0.3333 0.6667 0.4528; Rh 0.3333 0.6667 0.0472; Rh 0.3333 0.6667 0.2500"}, "phonons": {"atoms_in_the_supercell": 126, "highest_in_cm⁻¹_with_no_LO–TO_splitting": 641, "zero_point_energy_in_eV_an_atom": 0.056, "entropy_at_298_K_in_J/K_a_mole_of_formula_units": 212.5}}, "doubts": ["Some of these results are doubtful; see the notes after them."], "notes_on_the_results": {"doubts": ["0.9% of its modes are imaginary, down to 63i cm⁻¹, so either this structure would distort or the supercell or its k-mesh is too small. They count as 50 cm⁻¹, which makes its entropy doubtful."]}, "run_times": ["rev-vdW-DF2 relaxation of a crystal (18 atoms): 9 s on 16 vCPUs (AMD EPYC).", "rev-vdW-DF2 single point, with a search for lower electronic states (18 atoms): 23 s on 16 vCPUs (AMD EPYC).", "r²SCAN+rVV10 single point, with a search for lower electronic states (18 atoms): 32 s on 16 vCPUs (AMD EPYC).", "optB88-vdW single point, with a search for lower electronic states (18 atoms): 18 s on 16 vCPUs (AMD EPYC).", "RPBE single point, with a search for lower electronic states (18 atoms): 15 s on 16 vCPUs (AMD EPYC).", "rev-vdW-DF2 forces for phonopy's finite displacements, in the DFT code (126 atoms): 285 s on 16 vCPUs (AMD EPYC)."]}